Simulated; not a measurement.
{"material": "Cmcm SnSe(111) on R-3c InBO₃(10-14)", "family": "junctions of semiconductors and insulators", "design": {"substrate": "InBO3", "film": "SnSe Cmcm", "fit": 1}, "method": "One abrupt interface between two stoichiometric slabs in vacuum, at 0 K, with the film strained to the substrate. The bulk runs that line the slabs up are on that build too, but HSE06's edges are from an earlier one, and keep the places that they have there against the middle of r²SCAN+rVV10's gap. Indices are on the axes of each space group's standard setting. Each crystal was relaxed beforehand in r²SCAN+rVV10 in VASP. The learned potential PET-MAD ranked its faces and endings, and with D3 chose the arrangement, and but for magnetic metals and some other magnets set the film's thinning and inner displacements and each slab's far face, which DFT at first holds as they are. On earlier builds of our DFT code (PAW, 480 eV, dipole correction), r²SCAN+rVV10 first relaxed up to 6 Å on each side of the interface, and the same atoms of each slab alone, for up to three pairs of endings. The reported pair is the one that then had the highest work of separation less the cost of its two cuts, which is the potential's less what the bare slabs gain in DFT. Our DFT code's own optimiser moved every atom of the film, in the joined cell and alone, and the substrate's outer layers in the joined cell. The bare substrate stayed as it was. In the joined cell and the film alone the film also started from the evenly strained crystal's heights, and the lower result counts. Band edges are those of the unstrained bulk crystals in HSE06, plus any spin–orbit shift, lined up by the atoms' potentials in each slab's middle, and followed to the interface along any field there. The spin–orbit shifts of InBO₃ and SnSe are from r²SCAN in VASP.", "check_against_measurements": {"summary": "The valence offsets were compared with published measurements on 103 pairs, whatever face was measured, and the conduction offsets on 40, many of them derived from measured gaps. They were 0.91 and 0.93 eV off (root mean square). Half of the valence offsets were within 0.38 eV, but 19 missed by over 1 eV, and the worst by 3.9 eV. Sorted afterwards, those with a face that is said to be made neutral by a partly filled plane, or with a warning of a field, did no better than predicting no change, and those with a gap of over 6 eV were about 1.2 eV off. The work and the dipole are unchecked. About a fifth of the library was added after this comparison: most of its magnets, ordered alloys and semimetals, every crystal of over 24 atoms, and those with Pr, Nd or a noble gas.", "properties": {"valence offset": {"bar": "missed, with a mean error in a change of 0.92 eV, against a bar of 0.35 and 1.76 for predicting no change", "least_change_taken_as_resolved": "0.95 eV"}, "conduction offset": {"bar": "missed, with a mean error in a change of 0.70 eV, against a bar of 0.35 and 1.42 for predicting no change", "least_change_taken_as_resolved": "0.95 eV"}}}, "known_limit": "Our DFT code often warns that a k-mesh, which is shifted off Γ, lacks the crystal's symmetry. For 107 bulk crystals with that warning, the HSE06 gaps were within 0.1 eV of VASP's. Its effect on the slabs is untested.", "warnings": ["Nothing tests how far the two crystals would react in time, or whether this interface could be grown. Other faces, endings or oxygen contents can give very different values."], "caution": "Some of these results are doubtful; see the notes after them.", "substrate": {"formula": "InBO3", "space_group": "R-3c", "lattice_lengths_A": [4.84, 4.84, 15.442], "face": "(10-14)", "cells_in_the_ending": 1, "outer_planes_before_relaxing": "O₂, In₂B₂O₂ at 0.8 Å, O₂ at 1.6 Å, O₂ at 2.8 Å", "on_the_relaxed_bare_face": "each element's outermost atom lies at a depth of 0.0 Å for O, 0.7 Å for B and 0.9 Å for In", "hse06_gap_eV": 4.76, "r2scan_rvv10_gap_without_spin_orbit_coupling_eV": 3.61, "spin_orbit_coupling_included": true, "bare_ionisation_energy_eV": 8.46, "bare_electron_affinity_eV": 3.71}, "film": {"formula": "SnSe", "space_group": "Cmcm", "lattice_lengths_A": [4.255, 11.738, 4.228], "face": "(111)", "cells_in_the_ending": 1, "outer_planes_before_relaxing": "SnSe, SnSe at 0.7 Å, SnSe at 2.9 Å", "on_the_relaxed_bare_face": "each element's outermost atom lies at a depth of 0.0 Å for Se and 0.1 Å for Sn", "note": "The lattice lengths are the unstrained crystal's, and the bare levels the strained film's.", "hse06_gap_eV": 0.49, "r2scan_rvv10_gap_without_spin_orbit_coupling_eV": 0.32, "spin_orbit_coupling_included": true, "bare_ionisation_energy_eV": 4.71, "bare_electron_affinity_eV": 4.23}, "fit": "2 cells of SnSe(111) on 2 of InBO₃(10-14), with [11-2] along [20-2-1], in 73.5 Å² and 204 atoms; the film is strained by +2.7% and −1.5% in the plane, and started at +0.7% along its normal", "values": {"valence_offset_eV": 3.08, "conduction_offset_eV": -1.19, "work_of_separation_J_per_m2": 0.91, "shortest_distance_across_A": 2.2, "interface_dipole_eV": -0.67, "alignment": "straddling (type I), with the lower conduction edge in SnSe and the higher valence edge in SnSe"}, "standard_errors": {}, "definitions": {"valence_offset_eV": "The film's valence edge less the substrate's.", "conduction_offset_eV": "The film's conduction edge less the substrate's.", "work_of_separation_J_per_m2": "The energy to part the interface into two relaxed slabs, with the film still strained.", "shortest_distance_across_A": "The shortest distance between an atom of the substrate and one of the film.", "interface_dipole_eV": "How far joining raises the film's levels against the substrate's, from where a common vacuum level puts them."}, "search": ["the learned potential PET-MAD, with D3's dispersion, relaxed 32 placings, and has a work of separation of 0.91 J/m² for this one", "InBO₃ ends, before relaxing and in one cell of its face, in O₂, In₂B₂O₂ at 0.8 Å, O₂ at 1.6 Å, O₂ at 2.8 Å", "SnSe ends, before relaxing and in one cell of its face, in SnSe, SnSe at 0.7 Å, SnSe at 2.9 Å"], "other_endings": [], "bonding": "shortest distance across 2.20 Å (Sn–O, the film's atom first); contacts within 1.17 times their covalent radii and 0.7 Å of both atoms' shortest: Sn–O 5.4 per nm² at 2.20–2.29 Å, Se–In 5.4 per nm² at 2.74–3.00 Å", "structure": {"cell_A": [[0.0, 7.598, 0.0], [-9.679, 0.0, 0.0], [0.0, 0.0, 56.0]], "symbols": "O O In In B B O O O O O O In In B B O O O O O O In In B B O O O O O O In In B B O O O O O O In In B B O O O O O O In In B B O O O O O O In In B B O O O O O O In In B B O O O O O O In In B B O O O O O O In In B B O O O O O O In In B B O O O O O O In In B B O O O O O O In In B B O O O O O O In In B B O O O O Sn Se Se Sn Sn Se Se Sn Sn Se Se Sn Sn Se Se Sn Sn Se Se Sn Sn Se Se Sn Sn Se Se Sn Sn Se Se Sn Sn Se Se Sn Sn Se Se Sn Sn Se Se Sn Sn Se Se Sn Sn Se Se Sn Sn Se Se Sn Sn Se Se Sn Sn Se Se Sn", "substrate_atoms": 140, "positions_from_the_learned_potential_A": [[-3.19, 5.25, 7.16], [-1.65, 1.44, 7.16], [-4.9, 0.48, 8.05], [-4.79, 4.28, 8.05], [-2.36, 2.33, 7.88], [-2.48, 6.13, 7.88], [-3.76, 2.35, 7.86], [-1.09, 6.15, 7.86], [-1.72, 3.27, 8.72], [-3.13, 7.07, 8.72], [-0.7, 0.77, 10.06], [-4.15, 4.57, 10.06], [-2.4, 3.56, 10.8], [-2.44, 7.36, 10.8], [-4.84, 5.47, 10.84], [-4.84, 1.67, 10.84], [-1.38, 5.47, 10.79], [-3.46, 1.68, 10.79], [-4.16, 6.36, 11.62], [-0.68, 2.56, 11.63], [-3.11, 3.89, 12.84], [-1.73, 0.09, 12.84], [-4.84, 6.66, 13.65], [-4.84, 2.86, 13.65], [-2.42, 0.96, 13.65], [-2.42, 4.76, 13.65], [-3.8, 0.96, 13.65], [-1.04, 4.76, 13.65], [-1.73, 1.84, 14.46], [-3.11, 5.64, 14.46], [-0.69, 6.97, 15.68], [-4.15, 3.17, 15.68], [-2.42, 2.15, 16.49], [-2.42, 5.95, 16.49], [-4.84, 4.05, 16.49], [-4.84, 0.25, 16.49], [-1.38, 4.05, 16.49], [-3.46, 0.25, 16.49], [-4.15, 4.93, 17.3], [-0.69, 1.13, 17.3], [-3.11, 2.45, 18.52], [-1.73, 6.25, 18.52], [-4.84, 5.23, 19.33], [-4.84, 1.43, 19.33], [-2.42, 7.13, 19.33], [-2.42, 3.33, 19.33], [-3.8, 7.13, 19.33], [-1.04, 3.33, 19.33], [-1.73, 0.41, 20.14], [-3.11, 4.21, 20.14], [-0.69, 5.52, 21.37], [-4.17, 1.75, 21.39], [-2.43, 0.73, 22.14], [-2.43, 4.5, 22.12], [-4.85, 2.62, 22.21], [-4.83, 6.41, 22.2], [-1.37, 2.61, 22.2], [-3.45, 6.41, 22.23], [-4.16, 3.49, 23.02], [-0.71, 7.3, 22.95], [-3.08, 1.09, 24.24], [-1.76, 4.77, 24.18], [-9.66, 3.89, 25.01], [-4.79, 0.04, 25.01], [-2.43, 5.69, 24.92], [-2.39, 1.96, 25.05], [-3.8, 5.68, 25.04], [-1.01, 1.96, 25.04], [-1.75, 6.6, 25.68], [-3.03, 2.82, 25.91], [-8.03, 5.25, 7.16], [-6.49, 1.44, 7.16], [-0.06, 0.48, 8.05], [-9.63, 4.28, 8.05], [-7.2, 2.33, 7.88], [-7.32, 6.13, 7.88], [-8.6, 2.35, 7.86], [-5.92, 6.15, 7.86], [-6.55, 3.27, 8.72], [-7.97, 7.07, 8.72], [-5.54, 0.77, 10.06], [-8.98, 4.57, 10.06], [-7.24, 3.56, 10.8], [-7.28, 7.36, 10.8], [-0.0, 5.47, 10.84], [-9.68, 1.67, 10.84], [-6.22, 5.47, 10.79], [-8.3, 1.68, 10.79], [-9.0, 6.36, 11.62], [-5.52, 2.56, 11.63], [-7.95, 3.89, 12.84], [-6.57, 0.09, 12.84], [-9.68, 6.66, 13.65], [-9.68, 2.86, 13.65], [-7.26, 0.96, 13.65], [-7.26, 4.76, 13.65], [-8.64, 0.96, 13.65], [-5.88, 4.76, 13.65], [-6.57, 1.84, 14.46], [-7.95, 5.64, 14.46], [-5.53, 6.97, 15.68], [-8.99, 3.17, 15.68], [-7.26, 2.15, 16.49], [-7.26, 5.95, 16.49], [-9.68, 4.05, 16.49], [-9.68, 0.25, 16.49], [-6.22, 4.05, 16.49], [-8.3, 0.25, 16.49], [-8.99, 4.93, 17.3], [-5.53, 1.13, 17.3], [-7.95, 2.45, 18.52], [-6.57, 6.25, 18.52], [-9.68, 5.23, 19.33], [-9.68, 1.43, 19.33], [-7.26, 7.13, 19.33], [-7.26, 3.33, 19.33], [-8.64, 7.13, 19.33], [-5.88, 3.33, 19.33], [-6.57, 0.41, 20.14], [-7.95, 4.21, 20.14], [-5.51, 5.54, 21.4], [-8.99, 1.74, 21.38], [-7.25, 0.7, 22.12], [-7.26, 4.52, 22.15], [-9.68, 2.62, 22.19], [-0.01, 6.41, 22.16], [-6.23, 2.62, 22.22], [-8.31, 6.41, 22.2], [-8.98, 3.5, 23.0], [-5.52, 7.3, 23.01], [-7.92, 0.96, 24.18], [-6.59, 4.84, 24.25], [-4.84, 3.81, 25.04], [-0.04, 0.06, 24.93], [-7.26, 5.76, 25.02], [-7.24, 1.89, 24.92], [-8.64, 5.8, 25.05], [-5.87, 1.91, 25.0], [-6.57, 6.65, 25.81], [-7.95, 2.78, 25.69], [-1.64, 4.37, 48.79], [-8.97, 5.88, 48.84], [-0.24, 2.07, 48.25], [-7.13, 4.09, 48.13], [-4.4, 2.93, 46.09], [-2.05, 4.53, 46.05], [-7.82, 4.5, 45.47], [-0.23, 2.57, 45.42], [-7.2, 1.72, 43.0], [-4.8, 3.23, 43.1], [-0.95, 3.26, 42.5], [-7.9, 5.13, 42.25], [-5.24, 4.19, 40.07], [-7.68, 1.9, 40.18], [-8.67, 5.73, 39.57], [-1.1, 3.8, 39.32], [-8.12, 2.86, 37.14], [-5.72, 4.37, 37.25], [-1.87, 4.4, 36.65], [-8.82, 6.27, 36.4], [-6.16, 5.33, 34.22], [-8.6, 3.04, 34.32], [-4.75, 3.07, 33.72], [-6.86, 1.15, 33.47], [-8.9, 4.05, 31.55], [-6.59, 5.5, 31.39], [-7.58, 1.79, 30.84], [-4.76, 3.65, 30.57], [-6.77, 6.64, 27.98], [-9.64, 4.27, 27.83], [-5.5, 4.23, 27.78], [-7.64, 2.47, 27.81], [-6.48, 0.57, 48.79], [-4.13, 2.08, 48.84], [-5.08, 5.87, 48.25], [-2.29, 0.29, 48.13], [-9.24, 6.72, 46.09], [-6.89, 0.73, 46.05], [-2.98, 0.7, 45.47], [-5.07, 6.37, 45.42], [-2.36, 5.51, 43.0], [-9.64, 7.03, 43.1], [-5.79, 7.06, 42.5], [-3.06, 1.33, 42.25], [-0.4, 0.39, 40.07], [-2.84, 5.7, 40.18], [-3.83, 1.93, 39.57], [-5.94, 0.01, 39.32], [-3.28, 6.66, 37.14], [-0.88, 0.57, 37.25], [-6.71, 0.6, 36.65], [-3.98, 2.48, 36.4], [-1.32, 1.53, 34.22], [-3.76, 6.84, 34.32], [-9.59, 6.87, 33.72], [-2.02, 4.95, 33.47], [-4.05, 0.22, 31.54], [-1.74, 1.7, 31.42], [-2.74, 5.58, 30.81], [-9.58, 7.47, 30.56], [-2.31, 2.79, 28.08], [-4.48, 0.47, 27.77], [-0.58, 0.59, 27.94], [-2.46, 6.25, 27.78]], "relaxed_positions_A": [[-3.19, 5.25, 7.16], [-1.65, 1.44, 7.16], [-4.9, 0.48, 8.05], [-4.79, 4.28, 8.05], [-2.36, 2.33, 7.88], [-2.48, 6.13, 7.88], [-3.76, 2.35, 7.86], [-1.09, 6.15, 7.86], [-1.72, 3.27, 8.72], [-3.13, 7.07, 8.72], [-0.7, 0.77, 10.06], [-4.15, 4.57, 10.06], [-2.4, 3.56, 10.8], [-2.44, 7.36, 10.8], [-4.84, 5.47, 10.84], [-4.84, 1.67, 10.84], [-1.38, 5.47, 10.79], [-3.46, 1.68, 10.79], [-4.16, 6.36, 11.62], [-0.68, 2.56, 11.63], [-3.11, 3.89, 12.84], [-1.73, 0.09, 12.84], [-4.84, 6.66, 13.65], [-4.84, 2.86, 13.65], [-2.42, 0.96, 13.65], [-2.42, 4.76, 13.65], [-3.8, 0.96, 13.65], [-1.04, 4.76, 13.65], [-1.73, 1.84, 14.46], [-3.11, 5.64, 14.46], [-0.69, 6.97, 15.68], [-4.15, 3.17, 15.68], [-2.42, 2.15, 16.49], [-2.42, 5.95, 16.49], [-4.84, 4.05, 16.49], [-4.84, 0.25, 16.49], [-1.38, 4.05, 16.49], [-3.46, 0.25, 16.49], [-4.15, 4.93, 17.3], [-0.69, 1.13, 17.3], [-3.11, 2.45, 18.52], [-1.73, 6.25, 18.52], [-4.84, 5.23, 19.33], [-4.84, 1.43, 19.33], [-2.42, 7.13, 19.33], [-2.42, 3.33, 19.33], [-3.8, 7.13, 19.33], [-1.04, 3.33, 19.33], [-1.73, 0.41, 20.14], [-3.11, 4.21, 20.14], [-0.7, 5.53, 21.35], [-4.15, 1.75, 21.37], [-2.42, 0.72, 22.16], [-2.44, 4.48, 22.15], [-4.85, 2.62, 22.19], [-4.83, 6.41, 22.18], [-1.37, 2.61, 22.14], [-3.45, 6.41, 22.18], [-4.18, 3.49, 23.01], [-0.69, 7.29, 22.96], [-3.09, 1.07, 24.21], [-1.74, 4.76, 24.16], [-9.65, 3.87, 25.04], [-4.78, 0.02, 25.03], [-2.44, 5.67, 24.9], [-2.39, 1.95, 25.0], [-3.81, 5.66, 24.96], [-1.01, 1.96, 24.96], [-1.77, 6.57, 25.67], [-3.04, 2.81, 25.87], [-8.03, 5.25, 7.16], [-6.49, 1.44, 7.16], [-0.06, 0.48, 8.05], [-9.63, 4.28, 8.05], [-7.2, 2.33, 7.88], [-7.32, 6.13, 7.88], [-8.6, 2.35, 7.86], [-5.92, 6.15, 7.86], [-6.55, 3.27, 8.72], [-7.97, 7.07, 8.72], [-5.54, 0.77, 10.06], [-8.98, 4.57, 10.06], [-7.24, 3.56, 10.8], [-7.28, 7.36, 10.8], [-0.0, 5.47, 10.84], [-9.68, 1.67, 10.84], [-6.22, 5.47, 10.79], [-8.3, 1.68, 10.79], [-9.0, 6.36, 11.62], [-5.52, 2.56, 11.63], [-7.95, 3.89, 12.84], [-6.57, 0.09, 12.84], [-9.68, 6.66, 13.65], [-9.68, 2.86, 13.65], [-7.26, 0.96, 13.65], [-7.26, 4.76, 13.65], [-8.64, 0.96, 13.65], [-5.88, 4.76, 13.65], [-6.57, 1.84, 14.46], [-7.95, 5.64, 14.46], [-5.53, 6.97, 15.68], [-8.99, 3.17, 15.68], [-7.26, 2.15, 16.49], [-7.26, 5.95, 16.49], [-9.68, 4.05, 16.49], [-9.68, 0.25, 16.49], [-6.22, 4.05, 16.49], [-8.3, 0.25, 16.49], [-8.99, 4.93, 17.3], [-5.53, 1.13, 17.3], [-7.95, 2.45, 18.52], [-6.57, 6.25, 18.52], [-9.68, 5.23, 19.33], [-9.68, 1.43, 19.33], [-7.26, 7.13, 19.33], [-7.26, 3.33, 19.33], [-8.64, 7.13, 19.33], [-5.88, 3.33, 19.33], [-6.57, 0.41, 20.14], [-7.95, 4.21, 20.14], [-5.52, 5.54, 21.37], [-8.98, 1.74, 21.36], [-7.25, 0.69, 22.14], [-7.26, 4.51, 22.17], [-9.67, 2.62, 22.17], [-0.01, 6.41, 22.15], [-6.23, 2.61, 22.17], [-8.31, 6.4, 22.14], [-9.0, 3.5, 22.98], [-5.51, 7.29, 22.99], [-7.94, 0.95, 24.16], [-6.59, 4.85, 24.21], [-4.87, 3.79, 25.08], [-0.05, 0.04, 25.0], [-7.27, 5.77, 24.98], [-7.25, 1.87, 24.89], [-8.64, 5.79, 24.99], [-5.88, 1.89, 24.93], [-6.58, 6.65, 25.78], [-7.94, 2.76, 25.66], [-1.41, 4.79, 48.78], [-8.73, 6.24, 48.85], [-0.03, 2.47, 48.27], [-6.92, 4.45, 48.08], [-4.24, 3.33, 46.16], [-1.89, 4.94, 46.03], [-7.68, 4.91, 45.43], [-0.05, 2.95, 45.49], [-7.11, 2.09, 43.0], [-4.75, 3.56, 43.02], [-0.91, 3.61, 42.44], [-7.78, 5.52, 42.33], [-5.14, 4.46, 40.15], [-7.62, 2.24, 40.1], [-8.57, 6.01, 39.58], [-0.94, 4.1, 39.58], [-7.95, 3.15, 37.27], [-5.61, 4.65, 37.21], [-1.76, 4.69, 36.61], [-8.64, 6.59, 36.53], [-6.02, 5.56, 34.16], [-8.48, 3.33, 34.21], [-4.59, 3.28, 33.68], [-6.67, 1.38, 33.65], [-8.77, 4.16, 31.5], [-6.45, 5.68, 31.33], [-7.43, 1.93, 30.82], [-4.58, 3.77, 30.78], [-6.77, 6.64, 27.97], [-9.61, 4.25, 27.79], [-5.53, 4.21, 27.72], [-7.59, 2.41, 27.82], [-6.25, 0.99, 48.76], [-3.89, 2.44, 48.83], [-4.87, 6.27, 48.26], [-2.08, 0.65, 48.06], [-9.08, 7.12, 46.15], [-6.74, 1.14, 46.02], [-2.84, 1.11, 45.41], [-4.9, 6.75, 45.48], [-2.26, 5.88, 43.04], [-9.59, 7.35, 43.06], [-5.75, 7.41, 42.42], [-2.94, 1.71, 42.33], [-0.3, 0.66, 40.14], [-2.78, 6.03, 40.12], [-3.73, 2.21, 39.54], [-5.8, 0.3, 39.55], [-3.11, 6.92, 37.31], [-0.78, 0.85, 37.26], [-6.61, 0.9, 36.59], [-3.79, 2.77, 36.57], [-1.19, 1.76, 34.16], [-3.64, 7.12, 34.21], [-9.42, 7.08, 33.74], [-1.8, 5.19, 33.69], [-3.92, 0.32, 31.51], [-1.61, 1.88, 31.37], [-2.57, 5.7, 30.82], [-9.43, 7.61, 30.68], [-2.34, 2.81, 28.04], [-4.42, 0.42, 27.72], [-0.57, 0.59, 27.9], [-2.39, 6.19, 27.83]], "largest_force_eV_per_A": 0.03}, "notes_on_the_results": {"warnings": ["The slab of SnSe carries a field, by which its levels are put 0.17 eV lower at the interface than in its middle. The values are less sure for that.", "In the joined cell, through much of the slab of SnSe, some distances between neighbours have changed by about 0.3 Å beyond any strain, so it may no longer have the structure that is named.", "The film is thin, and has vacuum above it, so one under an electrode could keep more polarisation. Where the cell is wide enough, it may have lost its field by splitting into columns that are polarised in opposite directions, in a pattern that depends on the cell and can differ between the joined cell and the film alone. The comparison with measurements had nearly rigid films, and doesn't test a freed one."]}, "run_times": ["structure search with the learned potential PET-MAD and D3 (204 atoms): 780 s on 16 vCPUs (AMD EPYC).", "r²SCAN+rVV10 potentials and edges of a bulk crystal in our DFT code, 2 runs (4 to 10 atoms): 6 to 7 s each on 16 vCPUs (AMD EPYC, Intel Xeon).", "HSE06 band edges of a bulk crystal in our DFT code, 2 runs (4 to 10 atoms): 9 s each on 16 vCPUs (AMD EPYC, Intel Xeon).", "r²SCAN+rVV10 relaxation of a slab in our DFT code, 3 runs (64 to 204 atoms): 82 to 1,475 s each on 16 vCPUs (Intel Xeon).", "r²SCAN+rVV10 single point of a slab in our DFT code, 3 runs (64 to 204 atoms): 109 to 592 s each on 16 vCPUs (Intel Xeon).", "r²SCAN+rVV10 single point of a slab in our DFT code, 3 runs (204 atoms): 332 to 511 s each on 16 vCPUs (Intel Xeon).", "r²SCAN+rVV10 single point of a slab in our DFT code, 4 runs (64 to 140 atoms): 138 to 366 s each on 8 vCPUs (Intel Xeon).", "potentials and band edges of a bulk crystal in our DFT code, in r²SCAN+rVV10, 2 runs (4 to 10 atoms): 5 to 19 s each on 16 vCPUs (AMD EPYC, Intel Xeon).", "r²SCAN+rVV10 relaxation of a slab in our DFT code, by its own optimiser, 4 runs (64 to 204 atoms): 60 to 1,024 s each on 32 vCPUs (AMD EPYC, Intel Xeon).", "HSE06 band edges of InBO₃, at listed points and over the zone, in our DFT code (10 atoms): 12 s on 16 vCPUs (AMD EPYC).", "HSE06 band edges of SnSe, at listed points and over the zone, in our DFT code (4 atoms): 21 s on 16 vCPUs (Intel Xeon)."]}